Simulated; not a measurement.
{"material": "P-3m1 Sc₂C(10-10) on P2/c GdTaO₄(001)", "family": "metals on semiconductors and insulators", "design": {"substrate": "GdTaO4", "film": "Sc2C", "fit": 1}, "method": "One abrupt interface between two stoichiometric slabs in vacuum, at 0 K, with the film strained to the substrate. Indices are on the axes of each space group's standard setting. Each crystal was relaxed beforehand in r²SCAN+rVV10 in VASP. The learned potential PET-MAD ranked its faces and endings, and with D3 chose the arrangement, and but for magnetic metals and some other magnets set the film's thinning and inner displacements and each slab's far face, which DFT holds as they are. r²SCAN+rVV10 in our DFT code (PAW, 480 eV, dipole correction) relaxed up to 6 Å on each side of the interface, and the same atoms of each slab alone, for up to three pairs of endings. The values are those of the pair with the highest work of separation less the cost of its two cuts, which is the potential's less what the bare slabs gain in DFT. Band edges are those of the unstrained bulk crystals in HSE06, plus any spin–orbit shift from r²SCAN in VASP, lined up by the atoms' potentials in each slab's middle, and followed to the interface along any field there.", "check_against_measurements": {"summary": "The barriers were compared with published measurements on 249 pairs, whatever face was measured and with a pair's two barriers related by its measured gap, and were 0.45 eV off for electrons and 0.53 for holes (root mean square), with the largest misses on wide gaps. Their differences between two substrates under one metal beat predicting none, though for electrons only narrowly without the gaps of over 5 eV, but those between two metals on one substrate didn't: they were 0.44 eV off against 0.38, though 70% of those measured at 0.2 eV or more had the right sign. The works were compared with those of 62 pairs, mostly from liquid drops on ceramics or glass and then raised by 28% (the median by which the solid metals' calculated surface energies exceed their liquids' measured surface tensions), and were 0.76 J/m² too high on average, most of all on nitrides, SiC and diamond, and their differences were worse than predicting none (1.04 against 0.54 J/m²). The dipole is unchecked. Where two metals' barriers were calculated to differ by 0.65 eV or more, the measured difference was typically a third of that, so a ranking of metals is the calculation's, and may not hold in real contacts. The 25 electron barriers that were calculated at 0.6 eV or less, with 1.5 eV or more for holes, were 0.5 eV too low on average. About a fifth of the library was added after this comparison: most of its magnets, ordered alloys and semimetals, every crystal of over 24 atoms, and those with Pr, Nd or a noble gas. Eleven electron barriers with those metals, seven of them Cr's, were then 0.77 eV off, or 0.43 without Cr on BN, which was 2.2 eV too low. Three more were stopped unfinished.", "properties": {"electron barrier": {"bar": "missed, with an error in a change of substrate of 0.63 eV, against a bar of 0.40 and 1.31 for predicting no change", "least_change_taken_as_resolved": "0.65 eV"}, "hole barrier": {"bar": "missed, with an error in a change of substrate of 0.80 eV, against a bar of 0.40 and 1.71 for predicting no change", "least_change_taken_as_resolved": "0.8 eV"}}, "failed": {"a barrier's change between two metals on one substrate": "an error of 0.44 eV, against a bar of 0.40 and 0.38 for predicting no change", "work of separation": "an error in a change of 1.04 J/m², against a bar of 0.45 and 0.54 for predicting no change"}}, "known_limit": "Against measurements of liquid metals on crystals with a gap, this method's works of separation did worse than predicting no change. They are those of ideal, clean faces, and can be many times the measured ones, above all on diamond, SiC and nitrides. Where our DFT code holds a lanthanide's 4f shell in the core, it uses pslibrary's PAW files with an added f projector. That projector was set by agreement with VASP, so a repeat in VASP isn't wholly independent.", "warnings": ["The 4f electrons of Gd are held in the core, as for a trivalent atom, by pslibrary's PAW files with an added f projector that was set by agreement with VASP.", "Nothing tests how far the two crystals would react in time, or whether this interface could be grown. Other faces, endings or oxygen contents can give very different values."], "caution": "Some of these results are doubtful; see the notes after them.", "substrate": {"formula": "GdTaO4", "space_group": "P2/c", "lattice_lengths_A": [5.141, 5.462, 5.326], "face": "(001)", "cells_in_the_ending": 1, "outer_planes_before_relaxing": "O, O at 0.5 Å, GdTa at 1.3 Å, O at 2.1 Å (the cut goes through a plane of O₂, and leaves it partly filled, with O)", "on_the_relaxed_bare_face": "each element's outermost atom lies at a depth of 0.0 Å for O, 1.1 Å for Gd and 1.1 Å for Ta", "hse06_gap_eV": 5.6, "r2scan_rvv10_gap_without_spin_orbit_coupling_eV": 4.54, "spin_orbit_coupling_included": true, "bare_ionisation_energy_eV": 8.46, "bare_electron_affinity_eV": 2.85}, "film": {"formula": "Sc2C", "space_group": "P-3m1", "lattice_lengths_A": [3.322, 3.322, 5.645], "face": "(10-10)", "cells_in_the_ending": 1, "outer_planes_before_relaxing": "Sc, C at 1.0 Å, Sc at 1.9 Å, Sc at 2.9 Å", "on_the_relaxed_bare_face": "each element's outermost atom lies at a depth of 0.0 Å for Sc and 0.8 Å for C", "note": "The lattice lengths are the unstrained crystal's, and the bare levels the strained film's.", "bare_work_function_eV": 2.76}, "fit": "3 cells of Sc₂C(10-10) on 2 of GdTaO₄(001), with [0001] along [010], in 56.2 Å² and 120 atoms; the film is strained by +3.2% and −3.2% in the plane and −0.1% along its normal", "values": {"electron_barrier_eV": 0.6, "hole_barrier_eV": 5.01, "work_of_separation_J_per_m2": 1.53, "shortest_distance_across_A": 2.03, "interface_dipole_eV": -0.69}, "standard_errors": {}, "definitions": {"electron_barrier_eV": "The substrate's conduction edge less the Fermi level.", "hole_barrier_eV": "The Fermi level less the substrate's valence edge.", "work_of_separation_J_per_m2": "The energy to part the interface into two relaxed slabs, with the film still strained.", "shortest_distance_across_A": "The shortest distance between an atom of the substrate and one of the film.", "interface_dipole_eV": "How far joining raises the film's levels against the substrate's, from where a common vacuum level puts them."}, "search": ["the learned potential PET-MAD, with D3's dispersion, relaxed 32 placings, and has a work of separation of 1.71 J/m² for this one", "GdTaO₄ ends, before relaxing and in one cell of its face, in O, O at 0.5 Å, GdTa at 1.3 Å, O at 2.1 Å (the cut goes through a plane of O₂, and leaves it partly filled, with O)", "Sc₂C ends, before relaxing and in one cell of its face, in Sc, C at 1.0 Å, Sc at 1.9 Å, Sc at 2.9 Å", "the potential has no spin, and was given Y in place of Gd"], "other_endings": [], "bonding": "shortest distance across 2.03 Å (Sc–O, the film's atom first); contacts within 1.17 times their covalent radii and 0.7 Å of both atoms' shortest: Sc–O 7.1 per nm² at 2.03–2.21 Å", "structure": {"cell_A": [[0.0, 5.462, 0.0], [-10.282, 0.0, 0.0], [0.0, 0.0, 43.2]], "symbols": "O O Gd Ta O O O O Gd Ta O O O O Gd Ta O O O O Gd Ta O O O O Gd Ta O O O O Gd Ta O O O O Gd Ta O O O O Gd Ta O O O O Gd Ta O O O O Gd Ta O O O O Gd Ta O O O O Gd Ta O O O O Gd Ta O O O O Gd Ta O O Sc C Sc Sc C Sc Sc C Sc Sc C Sc Sc C Sc Sc C Sc Sc C Sc Sc C Sc Sc C Sc Sc C Sc Sc C Sc Sc C Sc", "substrate_atoms": 84, "positions_from_the_learned_potential_A": [[-4.89, 2.74, 6.63], [-1.77, 5.14, 6.81], [-3.26, 1.29, 7.73], [-0.66, 3.94, 7.68], [-4.47, 5.08, 8.43], [-1.98, 2.97, 8.77], [-4.65, 2.45, 9.23], [-2.05, 0.41, 9.5], [-3.45, 4.16, 10.31], [-0.86, 1.62, 10.32], [-4.85, 0.4, 11.12], [-2.21, 2.41, 11.54], [-4.97, 3.02, 11.74], [-2.36, 5.01, 12.16], [-3.75, 1.28, 12.95], [-1.18, 3.79, 12.95], [-5.14, 5.01, 13.73], [-2.51, 3.07, 14.22], [-0.15, 2.39, 14.31], [-2.67, 0.46, 14.81], [-4.06, 4.18, 15.59], [-1.49, 1.68, 15.59], [-0.31, 0.46, 16.37], [-2.82, 2.39, 16.87], [-0.46, 3.07, 16.96], [-2.98, 5.01, 17.45], [-4.37, 1.28, 18.24], [-1.8, 3.79, 18.24], [-0.62, 5.01, 19.02], [-3.11, 3.02, 19.51], [-0.73, 2.37, 19.69], [-3.27, 0.42, 20.08], [-4.7, 4.17, 20.82], [-2.11, 1.62, 20.86], [-1.03, 0.28, 21.79], [-3.37, 2.52, 22.05], [-0.89, 2.95, 22.33], [-3.65, 5.14, 22.67], [-4.89, 1.34, 23.4], [-2.21, 4.09, 23.22], [-1.27, 5.21, 24.4], [-2.85, 3.08, 24.64], [-10.03, 2.74, 6.63], [-6.91, 5.14, 6.81], [-8.4, 1.29, 7.73], [-5.8, 3.94, 7.68], [-9.62, 5.08, 8.43], [-7.12, 2.97, 8.77], [-9.79, 2.45, 9.23], [-7.19, 0.41, 9.5], [-8.59, 4.16, 10.31], [-6.0, 1.62, 10.32], [-9.99, 0.4, 11.12], [-7.35, 2.41, 11.54], [-10.11, 3.02, 11.74], [-7.5, 5.01, 12.16], [-8.89, 1.28, 12.95], [-6.32, 3.79, 12.95], [-10.28, 5.01, 13.73], [-7.65, 3.07, 14.22], [-5.29, 2.39, 14.31], [-7.81, 0.46, 14.81], [-9.2, 4.18, 15.59], [-6.63, 1.68, 15.59], [-5.45, 0.46, 16.37], [-7.96, 2.39, 16.87], [-5.6, 3.07, 16.96], [-8.12, 5.01, 17.45], [-9.51, 1.28, 18.24], [-6.94, 3.79, 18.24], [-5.76, 5.01, 19.02], [-8.27, 3.03, 19.51], [-5.88, 2.41, 19.66], [-8.44, 0.44, 20.14], [-9.77, 4.17, 20.83], [-7.24, 1.66, 20.88], [-6.06, 0.43, 21.68], [-8.53, 2.5, 22.1], [-6.12, 2.99, 22.36], [-8.72, 5.15, 22.88], [-10.02, 1.33, 23.51], [-7.48, 3.86, 23.52], [-6.16, 5.05, 24.27], [-8.82, 2.97, 24.64], [-0.32, 1.05, 36.57], [-2.03, 5.42, 35.81], [-3.74, 4.13, 34.88], [-2.03, 1.06, 33.86], [-0.31, 5.27, 32.95], [-2.02, 4.08, 31.99], [-0.31, 1.02, 31.03], [-2.04, 5.29, 30.08], [-3.75, 4.09, 29.09], [-1.98, 1.01, 28.16], [-0.27, 5.16, 27.31], [-2.01, 4.28, 26.22], [-3.75, 1.05, 36.57], [-5.46, 5.42, 35.81], [-7.17, 4.13, 34.88], [-5.45, 1.06, 33.86], [-3.74, 5.27, 32.95], [-5.45, 4.08, 31.99], [-3.74, 1.03, 31.02], [-5.44, 5.29, 30.08], [-7.13, 4.02, 29.2], [-5.49, 1.0, 28.13], [-3.76, 5.27, 27.18], [-5.54, 4.32, 26.13], [-7.17, 1.05, 36.57], [-8.89, 5.42, 35.81], [-0.31, 4.13, 34.88], [-8.88, 1.06, 33.86], [-7.17, 5.27, 32.95], [-8.88, 4.08, 31.99], [-7.17, 1.02, 31.03], [-8.88, 5.25, 30.11], [-0.34, 4.03, 29.18], [-8.87, 0.9, 28.16], [-7.18, 5.1, 27.32], [-8.87, 3.86, 26.54]], "relaxed_positions_A": [[-4.89, 2.74, 6.63], [-1.77, 5.14, 6.81], [-3.26, 1.29, 7.73], [-0.66, 3.94, 7.68], [-4.47, 5.08, 8.43], [-1.98, 2.97, 8.77], [-4.65, 2.45, 9.23], [-2.05, 0.41, 9.5], [-3.45, 4.16, 10.31], [-0.86, 1.62, 10.32], [-4.85, 0.4, 11.12], [-2.21, 2.41, 11.54], [-4.97, 3.02, 11.74], [-2.36, 5.01, 12.16], [-3.75, 1.28, 12.95], [-1.18, 3.79, 12.95], [-5.14, 5.01, 13.73], [-2.51, 3.07, 14.22], [-0.15, 2.39, 14.31], [-2.67, 0.46, 14.81], [-4.06, 4.18, 15.59], [-1.49, 1.68, 15.59], [-0.31, 0.46, 16.37], [-2.82, 2.39, 16.87], [-0.46, 3.07, 16.96], [-2.98, 5.01, 17.45], [-4.37, 1.28, 18.24], [-1.8, 3.79, 18.24], [-0.62, 5.01, 19.02], [-3.12, 3.03, 19.47], [-0.75, 2.37, 19.65], [-3.26, 0.42, 20.06], [-4.71, 4.17, 20.86], [-2.09, 1.62, 20.86], [-1.05, 0.3, 21.78], [-3.39, 2.5, 22.0], [-0.93, 2.94, 22.31], [-3.66, 5.13, 22.67], [-4.87, 1.36, 23.54], [-2.28, 4.01, 23.24], [-1.35, 5.13, 24.41], [-2.99, 2.98, 24.61], [-10.03, 2.74, 6.63], [-6.91, 5.14, 6.81], [-8.4, 1.29, 7.73], [-5.8, 3.94, 7.68], [-9.62, 5.08, 8.43], [-7.12, 2.97, 8.77], [-9.79, 2.45, 9.23], [-7.19, 0.41, 9.5], [-8.59, 4.16, 10.31], [-6.0, 1.62, 10.32], [-9.99, 0.4, 11.12], [-7.35, 2.41, 11.54], [-10.11, 3.02, 11.74], [-7.5, 5.01, 12.16], [-8.89, 1.28, 12.95], [-6.32, 3.79, 12.95], [-10.28, 5.01, 13.73], [-7.65, 3.07, 14.22], [-5.29, 2.39, 14.31], [-7.81, 0.46, 14.81], [-9.2, 4.18, 15.59], [-6.63, 1.68, 15.59], [-5.45, 0.46, 16.37], [-7.96, 2.39, 16.87], [-5.6, 3.07, 16.96], [-8.12, 5.01, 17.45], [-9.51, 1.28, 18.24], [-6.94, 3.79, 18.24], [-5.76, 5.01, 19.02], [-8.27, 3.06, 19.49], [-5.91, 2.41, 19.64], [-8.42, 0.45, 20.13], [-9.74, 4.19, 20.93], [-7.23, 1.67, 20.91], [-6.05, 0.45, 21.67], [-8.54, 2.47, 22.11], [-6.12, 2.97, 22.39], [-8.75, 5.17, 22.94], [-10.08, 1.29, 23.64], [-7.48, 3.84, 23.54], [-6.14, 5.08, 24.21], [-8.98, 2.99, 24.61], [-0.38, 1.17, 36.53], [-2.1, 5.53, 35.77], [-3.81, 4.24, 34.84], [-2.09, 1.18, 33.82], [-0.38, 5.38, 32.91], [-2.09, 4.19, 31.95], [-0.38, 1.09, 30.96], [-2.11, 5.35, 30.01], [-3.82, 4.14, 29.06], [-2.05, 1.03, 28.06], [-0.35, 5.18, 27.25], [-2.1, 4.2, 26.24], [-3.81, 1.17, 36.53], [-5.53, 5.53, 35.77], [-7.23, 4.24, 34.84], [-5.52, 1.18, 33.82], [-3.81, 5.38, 32.91], [-5.52, 4.19, 31.95], [-3.8, 1.12, 30.94], [-5.5, 5.35, 30.02], [-7.19, 4.07, 29.17], [-5.56, 1.03, 28.03], [-3.83, 5.25, 27.12], [-5.65, 4.31, 26.06], [-7.24, 1.17, 36.53], [-8.95, 5.53, 35.77], [-0.38, 4.24, 34.84], [-8.95, 1.18, 33.82], [-7.23, 5.38, 32.91], [-8.95, 4.19, 31.95], [-7.23, 1.1, 30.95], [-8.95, 5.33, 30.05], [-0.4, 4.07, 29.13], [-8.94, 0.93, 28.08], [-7.25, 5.13, 27.28], [-8.92, 3.86, 26.44]], "largest_force_eV_per_A": 0.064}, "notes_on_the_results": {"warnings": ["GdTaO₄'s bare levels, and so the dipole, are those of its partly filled plane, and may be far from a real surface's. So may the line-up, where the crystals hardly bond."]}, "run_times": ["structure search with the learned potential PET-MAD and D3 (120 atoms): 312 s on 16 vCPUs (AMD EPYC).", "r²SCAN+rVV10 potentials and edges of a bulk crystal in our DFT code (12 atoms): 5 s on 16 vCPUs (AMD EPYC).", "HSE06 band edges of a bulk crystal in our DFT code (12 atoms): 31 s on 16 vCPUs (AMD EPYC).", "r²SCAN+rVV10 relaxation of a slab in our DFT code, 4 runs (36 to 120 atoms): 86 to 3,875 s each on 16 vCPUs (AMD EPYC, Intel Xeon).", "r²SCAN+rVV10 single point of a slab in our DFT code, 3 runs (36 to 120 atoms): 78 to 3,045 s each on 16 vCPUs (AMD EPYC, Intel Xeon)."]}